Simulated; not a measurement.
{"property": "how strain changes a point defect's energies", "host": "hexagonal La2O3", "formula": "La2O3", "defect": "N on a site of O paired with a vacancy of O", "symbol": "N_O–v_O", "method": "Plane-wave PAW DFT, in a supercell of 120 sites with one k-point away from Γ, Gaussian smearing of 0.01 eV and no symmetry, at 0 K and without vibrations, dispersion or spin–orbit coupling. Each charge starts from its own lowest site, structure and spin, which a search of many sites, rebonded shapes and random moves had found in r²SCAN and HSE06, without strain and with an older build. HSE06 relaxed the atoms to 0.005 eV/Å without strain, and to 0.01 at each strain of the series. DD-r²SCAN and r²SCAN each moved the atoms again, without strain. Each method has its own lattice and elastic constants, and its cutoff's middle is 510 eV in HSE06, 570 eV in DD-r²SCAN and 570 eV in r²SCAN. DD-r²SCAN is a dielectric-dependent global hybrid on r²SCAN, whose 22.5% of exact exchange is the inverse of r²SCAN's optical permittivity. Each relaxed cell was searched for lower electronic states, with an open shell's net spin held. A strained one starts from the unstrained structure and magnetic order, so another form may come lower under strain. Dipoles come from the stress less the perfect supercell's, averaged over the defect's own symmetry. Charged formation energies have Kumagai and Oba's correction, with r²SCAN's static permittivity and its slope in the strain. Their dipoles take the band edge's own slope, in place of the program's estimated offset.", "known_error": "Against measurements, and as a share of their mean size, HSE06 missed the volumes of 12 dopants in Si, Ge, GaAs and diamond by 20% on average, the pressure shifts of 16 levels in Si, Ge, GaAs and InP by 19%, and the traceless dipoles of 6 defects in Si and diamond by 26%, with every clear sign right. Most of those levels' shifts are largely the band's own. No other host was checked, and so no oxide or nitride.", "definitions": "Strain and stress are positive in tension. The conventional cell's a lies along x and its b in the plane of x and y, and tensors are listed as xx, yy, zz, yz, xz and xy. The elastic dipole is minus the formation energy's slope in the strain, with the atoms' chemical potentials fixed. The relaxation volume is that energy's slope in the pressure, where 1 Å³ is 6.24 meV/GPa. It's the crystal's change of volume at a fixed number of sites. An atom's listed neighbours are only its nearest, and may leave out bonds that are over about a tenth longer. So these volumes and the series leave out the new site that a vacancy's atom may take elsewhere, which its formation volume and enthalpy would include. A charged defect's values depend on where its electrons go, and have the Fermi level tied to the valence band's top unless they name the conduction band. Where a strain splits either edge, dipoles and slopes take its mean, while the series takes the highest valence state and the lowest conduction one. In this host two valleys of the valence band's top are nearly level, so its slope is a blend of theirs. Under biaxial strain the crystal is a film on the named plane with a free face, and under uniaxial stress a bar along the named direction with free sides, both by linear elasticity. Slopes are for the printed orientation under each equivalent plane or direction. The series takes at each sign the one that lowers the energy most, as if the defect could turn. Each charge is oriented and turned by itself, so the difference of two charges' printed slopes needn't be a level's. The values hold only for the printed form and its copies under the host's symmetry. Any form on an unlike site or along an unlike bond wasn't strained, though it can lie close in energy and have slopes of the other sign.", "notes": ["By the search it can also take the charge -3, -2, +2, +4, +6, +7 and +8, at which it wasn't strained.", "All the methods share a supercell and k-point that needn't have the host's symmetry. Where an unpaired electron has nearly equal orbitals to choose from, that can pick one or turn the dipole."], "host_crystal": {"space_group": "P-3m1", "a_b_c_Å": {"HSE06": [3.919, 3.919, 6.139], "DD-r²SCAN": [3.923, 3.923, 6.111], "r²SCAN": [3.935, 3.935, 6.127]}, "volume_per_atom_Å3": {"HSE06": 16.33, "DD-r²SCAN": 16.29, "r²SCAN": 16.43}, "bulk_modulus_GPa": {"HSE06": 117, "DD-r²SCAN": 121, "r²SCAN": 116}, "elastic_constants_in_HSE06_GPa": {"C11": 215, "C12": 127, "C13": 83, "C14": 35, "C24": -35, "C33": 138, "C44": 63, "C56": 35, "C66": 44}, "band_gap_eV": {"HSE06": 5.28, "DD-r²SCAN": 6.05, "r²SCAN": 4.23}, "gap_under_pressure_meV_per_GPa": {"HSE06": 5.2, "DD-r²SCAN": 3.0, "r²SCAN": 1.8}, "dipole_to_add_per_unit_charge_for_the_conduction_band_in_HSE06_eV": [3.6, 3.6, -1.3, 0.0, 0.0, 0.0]}, "states": [{"charge": 1, "net_spin_μB": 0, "structure_in_HSE06": {"point_group_within_0.1_Å": "m", "in_words": "One N has 4 La at 2.51 to 2.71 Å and 2 La at 2.97 Å, and lies 0.30 Å from a site of O, which in the perfect crystal has 6 neighbours at a mean 2.73 Å. A site of O, which in the perfect crystal has 4 neighbours at a mean 2.38 Å, is empty, with 3 La at 2.50 to 2.52 Å and 1 La at 2.73 Å from its middle.", "nearest_atoms_Å": ["N 0.00 -1.03 0.98", "La 2.04 -0.20 -0.21", "La -2.04 -0.20 -0.21", "La 0.00 3.42 -0.21", "La 0.00 0.97 2.68", "La 0.00 -3.40 -0.32", "La 0.00 1.02 -3.71", "La 1.99 -2.36 2.72", "La -1.99 -2.36 2.72"]}, "Bader_charges_and_volumes_in_HSE06": "N -1.86 e and 18.8 Å³; the perfect host's La +2.13 e and 18.6 Å³; the perfect host's O -1.42 e and 14.8 Å³", "elastic_dipole_eV": {"HSE06": [2.3, 0.7, 3.9, 0.2, 0.0, 0.0], "DD-r²SCAN": [1.9, 0.1, 4.1, 0.3, 0.0, 0.0], "r²SCAN": [1.3, -0.5, 4.4, 0.3, 0.0, 0.0]}, "relaxation_volume_Å3": {"HSE06": 4.1, "DD-r²SCAN": 3.9, "r²SCAN": 4.1}, "relaxation_volume_with_the_Fermi_level_at_the_conduction_band_Å3": {"HSE06": 4.9, "DD-r²SCAN": 4.4, "r²SCAN": 4.4}, "slopes_of_the_formation_energy": {"meV_per_%_of_biaxial_strain": {"(0 0 1)": {"HSE06": 17, "DD-r²SCAN": 32, "r²SCAN": 48}}, "meV_per_%_of_strain_under_uniaxial_stress": {"[1 0 0]": {"HSE06": -8, "DD-r²SCAN": -6, "r²SCAN": -2}, "[1 1 0], [0 1 0]": {"HSE06": 8, "DD-r²SCAN": 12, "r²SCAN": 15}}}}, {"charge": 0, "net_spin_μB": 1, "structure_in_HSE06": {"point_group_within_0.04_Å": "m", "in_words": "One N has 4 La at 2.32 to 2.42 Å, and lies on a site of O, which in the perfect crystal has 4 neighbours at a mean 2.38 Å. A site of O, which in the perfect crystal has 6 neighbours at a mean 2.73 Å, is empty, with 6 La at 2.81 to 2.83 Å from its middle. The largest moments, in μB, are 0.15 on La, 0.15 on La, 0.15 on La and 0.13 on La.", "nearest_atoms_Å": ["N 0.00 -1.11 1.06", "La -2.01 -0.08 0.52", "La 2.01 -0.08 0.52", "La 0.00 -3.38 0.48", "La 0.00 -1.14 3.47", "La 0.00 -1.27 -2.57", "La -2.04 2.29 -2.62", "La 0.00 3.46 0.51", "La 2.04 2.29 -2.62"]}, "Bader_charges_and_volumes_in_HSE06": "N -1.77 e and 17.2 Å³", "elastic_dipole_eV": {"HSE06": [8.1, 7.9, 2.8, 0.1, 0.0, 0.0], "DD-r²SCAN": [8.1, 7.9, 2.7, 0.2, 0.0, 0.0], "r²SCAN": [7.7, 7.5, 2.3, 0.1, 0.0, 0.0]}, "relaxation_volume_Å3": {"HSE06": 6.6, "DD-r²SCAN": 6.1, "r²SCAN": 5.8}, "slopes_of_the_formation_energy": {"meV_per_%_of_biaxial_strain": {"(0 0 1)": {"HSE06": -126, "DD-r²SCAN": -127, "r²SCAN": -123}}, "meV_per_%_of_strain_under_uniaxial_stress": {"[1 0 0], [1 1 0], [0 1 0]": {"HSE06": -21, "DD-r²SCAN": -24, "r²SCAN": -24}}}}, {"charge": -1, "net_spin_μB": 0, "structure_in_HSE06": {"point_group_within_0.1_Å": "m", "in_words": "One N has 4 La at 2.32 to 2.37 Å, and lies on a site of O, which in the perfect crystal has 4 neighbours at a mean 2.38 Å. A site of O, which in the perfect crystal has 6 neighbours at a mean 2.73 Å, is empty, with 6 La at 2.78 to 2.79 Å from its middle.", "nearest_atoms_Å": ["N 0.00 -1.13 1.09", "La 0.00 -3.36 0.46", "La -1.97 -0.04 0.50", "La 1.97 -0.04 0.50", "La 0.00 -1.14 3.46", "La 0.00 -1.20 -2.61", "La -2.00 2.28 -2.65", "La 2.00 2.28 -2.65", "La 0.00 3.44 0.48"]}, "elastic_dipole_eV": {"HSE06": [10.4, 10.2, 6.2, 0.2, 0.0, 0.0], "DD-r²SCAN": [10.6, 10.3, 6.0, 0.2, 0.0, 0.0], "r²SCAN": [10.5, 10.2, 4.6, 0.2, 0.0, 0.0]}, "relaxation_volume_Å3": {"HSE06": 10.6, "DD-r²SCAN": 10.1, "r²SCAN": 9.3}, "relaxation_volume_with_the_Fermi_level_at_the_conduction_band_Å3": {"HSE06": 9.8, "DD-r²SCAN": 9.6, "r²SCAN": 9.0}, "slopes_of_the_formation_energy": {"meV_per_%_of_biaxial_strain": {"(0 0 1)": {"HSE06": -131, "DD-r²SCAN": -132, "r²SCAN": -149}}, "meV_per_%_of_strain_under_uniaxial_stress": {"[1 0 0], [1 1 0], [0 1 0]": {"HSE06": -22, "DD-r²SCAN": -25, "r²SCAN": -28}}}}], "levels": [{"transition": "(+1/0)", "notes": ["These charges' lowest forms are different centres, on unlike sites, along unlike axes or with their parts exchanged. So this level and its shifts hold only if the defect can move from one to the other."], "above_the_valence_band_eV": {"HSE06": 3.85, "DD-r²SCAN": 4.28, "r²SCAN": 3.12}, "growth_of_its_distance_from_the_valence_band_meV_per_GPa": {"HSE06": 16, "DD-r²SCAN": 14, "r²SCAN": 11}, "growth_of_its_distance_from_the_conduction_band_meV_per_GPa": {"HSE06": -11, "DD-r²SCAN": -11, "r²SCAN": -9}}, {"transition": "(0/-1)", "above_the_valence_band_eV": {"HSE06": 4.32, "DD-r²SCAN": 4.87, "r²SCAN": 3.67}, "growth_of_its_distance_from_the_valence_band_meV_per_GPa": {"HSE06": 25, "DD-r²SCAN": 25, "r²SCAN": 22}, "growth_of_its_distance_from_the_conduction_band_meV_per_GPa": {"HSE06": -20, "DD-r²SCAN": -22, "r²SCAN": -20}}], "agreement_of_the_methods": "Each of the defect's volumes and slopes has 3 methods. Of the 16 that aren't close to zero, they agree on every sign, and their range is a median 12% of the largest size. They agree on the order of the charges' volumes.", "series_in_HSE06": {"hydrostatic_pressure": {"volume_change_%": [-1.5, 0.0, 1.5], "pressure_GPa": [1.81, 0.0, -1.7], "band_gap_eV": [5.284, 5.28, 5.272], "charge_+1": {"change_in_formation_energy_meV": [44, 0, -51], "the_same_at_the_conduction_band_meV": [48, 0, -58], "mean_distance_from_N_to_its_4_nearest_La_Å": [2.579, 2.588, 2.597], "mean_distance_from_an_empty_site_of_O_to_its_neighbours_Å": [2.548, 2.563, 2.578]}, "charge_0": {"change_in_formation_energy_meV": [68, 0, -77], "mean_distance_from_N_to_its_4_nearest_La_Å": [2.345, 2.351, 2.357], "mean_distance_from_an_empty_site_of_O_to_its_neighbours_Å": [2.8, 2.824, 2.847]}, "charge_-1": {"change_in_formation_energy_meV": [111, 0, -119], "mean_distance_from_N_to_its_4_nearest_La_Å": [2.33, 2.337, 2.343], "mean_distance_from_an_empty_site_of_O_to_its_neighbours_Å": [2.763, 2.785, 2.808]}, "(+1/0)_between_different_centres_above_the_valence_band_eV": [3.87, 3.846, 3.819], "(0/-1)_above_the_valence_band_eV": [4.367, 4.324, 4.283]}, "biaxial_strain_on_(0 0 1)": {"strain_%": [-2.0, -1.0, 0.0, 1.0, 2.0], "stress_GPa": [-5.24, -2.52, 0.0, 2.3, 4.39], "volume_change_per_unit_strain": 0.79, "band_gap_eV": [5.377, 5.353, 5.28, 5.163, 5.05], "rise_of_the_valence_top_beyond_its_mean_slope_meV": [62, 15, 0, 29, 56], "charge_+1": {"change_in_formation_energy_meV": [-12, -10, 0, 32, 38], "the_same_at_the_conduction_band_meV": [85, 64, 0, -85, -192], "mean_distance_from_N_to_its_4_nearest_La_Å": [2.586, 2.587, 2.588, 2.588, 2.584], "mean_distance_from_an_empty_site_of_O_to_its_neighbours_Å": [2.535, 2.55, 2.563, 2.576, 2.588]}, "charge_0": {"change_in_formation_energy_meV": [246, 124, 0, -126, -255], "mean_distance_from_N_to_its_4_nearest_La_Å": [2.333, 2.342, 2.351, 2.36, 2.37], "mean_distance_from_an_empty_site_of_O_to_its_neighbours_Å": [2.806, 2.814, 2.824, 2.833, 2.842]}, "charge_-1": {"change_in_formation_energy_meV": [199, 115, 0, -162, -323], "mean_distance_from_N_to_its_4_nearest_La_Å": [2.32, 2.328, 2.337, 2.345, 2.354], "mean_distance_from_an_empty_site_of_O_to_its_neighbours_Å": [2.769, 2.777, 2.785, 2.794, 2.802]}, "(+1/0)_between_different_centres_above_the_valence_band_eV": [4.104, 3.98, 3.846, 3.688, 3.553], "(0/-1)_above_the_valence_band_eV": [4.277, 4.315, 4.324, 4.289, 4.256]}, "uniaxial_stress_along_[1 0 0]_unless_another_is_named": {"strain_%": [-1.0, 0.0, 1.0], "stress_GPa": [-0.83, 0.0, 0.81], "volume_change_per_unit_strain": 0.13, "band_gap_eV": [5.257, 5.28, 5.249], "rise_of_the_valence_top_beyond_its_mean_slope_meV": [35, 0, 14], "charge_+1": {"direction": ["[1 1 0]", null, "[1 0 0]"], "change_in_formation_energy_meV": [25, 0, 3], "the_same_at_the_conduction_band_meV": [2, 0, -28], "mean_distance_from_N_to_its_4_nearest_La_Å": [2.58, 2.588, 2.573], "mean_distance_from_an_empty_site_of_O_to_its_neighbours_Å": [2.56, 2.563, 2.564]}, "charge_0": {"direction": ["[1 1 0]", null, "[1 0 0]"], "change_in_formation_energy_meV": [22, 0, -20], "mean_distance_from_N_to_its_4_nearest_La_Å": [2.35, 2.351, 2.353], "mean_distance_from_an_empty_site_of_O_to_its_neighbours_Å": [2.822, 2.824, 2.825]}, "charge_-1": {"direction": ["[1 1 0]", null, "[1 0 0]"], "change_in_formation_energy_meV": [-12, 0, -35], "mean_distance_from_N_to_its_4_nearest_La_Å": [2.335, 2.337, 2.338], "mean_distance_from_an_empty_site_of_O_to_its_neighbours_Å": [2.784, 2.785, 2.786]}, "(+1/0)_between_different_centres_above_the_valence_band_eV": [3.843, 3.846, 3.822], "(0/-1)_above_the_valence_band_eV": [4.29, 4.324, 4.309]}}, "run_times": ["HSE06 relaxation and search for lower states of the perfect supercell, in the DFT code (120 atoms): 48 s on one H200.", "HSE06 relaxation and search for lower states, in the DFT code, 3 runs (119 atoms): 28 to 34 s each on one H200.", "HSE06 relaxations and searches for lower states under strain of the perfect supercell, in the DFT code, 4 runs (120 atoms): 49 to 87 s each on one H200.", "HSE06 relaxations and searches for lower states under strain, in the DFT code, 3 runs (119 atoms): 160 to 184 s each on one H200.", "DD-r²SCAN relaxation and search for lower states of the perfect supercell, in the DFT code (120 atoms): 39 s on one H200.", "DD-r²SCAN relaxation and search for lower states, in the DFT code, 3 runs (119 atoms): 40 to 45 s each on one H200.", "r²SCAN relaxation and search for lower states of the perfect supercell, in the DFT code (120 atoms): 177 s on 8 vCPUs (AMD EPYC).", "r²SCAN relaxation and search for lower states, in the DFT code, 3 runs (119 atoms): 170 to 521 s each on 8 vCPUs (AMD EPYC, Intel Xeon)."]}